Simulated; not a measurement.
{"property": "binding of a point defect to a dislocation", "host": "Cu", "host_structure": "fcc", "dislocation": "1/2⟨110⟩ 60° dislocation", "burgers_vector": "1/2⟨110⟩, 2.52 Å long", "line": "⟨110⟩", "glide_plane": "{111}", "defect": "Os in place of Cu", "series": ["Substitutes for Cu, and its vacancy, at the 1/2⟨110⟩ 60° dislocation in Cu, by defect", "Os in place of Cu at the dislocations of Cu, by dislocation", "Substitutional Os at the 1/2⟨110⟩ 60° dislocation in fcc elements, by host"], "definition": "The defect's energy in the perfect crystal less that at its best place found at the core, each over the same cell without it, so that a positive value means attraction. The defect is defined by the atoms added and removed, and may take any shape.", "cell": "A periodic cell of 630 atoms, 7.6 Å long along the line, has two straight dislocations of opposite sign. Each lies 22 Å from the nearest other, and the cell was strained to cancel its mean normal stresses across the line, which leaves shear stresses of up to 0.9 GPa. Like dislocations repeat every 38 Å on a glide plane, which makes a split or spread core narrower than a lone one. One dislocation takes the defect.", "method": "Plane-wave PAW DFT in our DFT code, at 0 K, with no vibrations or spin–orbit coupling. Every run has a cutoff of 330 eV (the middle of its fade, and below the program's default for many elements), with our DFT code's larger frozen core for Cu, and Gaussian smearing of 0.25 eV. PBEsol relaxed the structures, at its own lattice. The values in r²SCAN and RPBE are single points on those, scaled to each one's own volume. Each supercell's energy follows our DFT code's search for lower electronic states, magnetic ones included. The reference is a perfect supercell of 243 atoms with the same length along the line. Forces are under 0.02 eV/Å, with the atoms over 10 Å across the line from the defect held, on a 1×1×2 k-mesh that is shifted by a quarter step. Half-shifted meshes of 2×3×8 and 3×3×8 in the two cells, run from the same moments with no new search, change PBEsol's binding by +0.05 eV, which is added to each method's value. They also decide between places within 0.08 eV.", "search": "At the core the learned potential PET-MAD made 42 relaxations, from unlike sites and from random leaps. DFT relaxed 4 structures: the lowest of those and some sites picked for their strain or bonding. The perfect crystal was searched likewise, with 1 in DFT.", "known_errors": "This kind of calculation narrowly missed its check against measurements. r²SCAN gave 9 of 13 bindings within a factor of 1.5 (median error 18%), while H in Al, N in Fe, O in Ta and Ag in Al were 36 to 70% too weak. Differences between like cases had 13 of 16 signs right, but a median error of 53%, where 50% was allowed. That covers only the hosts Al, Fe, Ni, Cu, Ag, Ta and W. In a test with embedded-atom potentials, this cell bound a vacancy 15% more strongly in Al and 26% more strongly in Cu than a cell over twice as wide. In 5 DFT repeats, a line at least half as long again changed the binding by 0.015 eV (3%) on average. In 11 random cases, a search twice as wide and from another seed changed none by over 0.03 eV (3%). On nine bindings in Al, Cu, Mo and W, eight of them in smaller cells, r²SCAN in VASP differed by 0.012 eV (2%) on average, and by at most 0.035 eV (9%). On 27 in Al, Nb and Ta it differed by 0.029 eV (4%) on average, and most for Fe, whose moments differed too: by 0.12 eV (14%) in Ta, and by 0.23 eV in Nb, where our DFT code found no binding. In 58 tests of r²SCAN, PBEsol and RPBE on small cells, these settings gave forces within 0.5% of those at 600 eV with the default cores.", "binding_energy_eV": {"PBEsol": 0.07, "r²SCAN": 0.06, "RPBE": 0.0}, "agreement": "At least one is within 0.03 eV of zero, so the sign is unsure. They span 0.07 eV, or 162% of their mean size.", "by_place": {"about": "PBEsol's binding at each unlike place that it relaxed, on the relaxations' mesh, plus the finer meshes' change of the best place's binding. So the other rows can be 0.1 eV off.", "columns": ["x from the core's middle (Å)", "y", "the clean site's volume (% over the crystal's)", "nearest atoms", "binding (eV)"], "rows": [[-3.2, 1.2, 5.9, "13 Cu at 2.49–2.91 Å", 0.07], [-0.9, 1.2, 4.6, "12 Cu at 2.50–2.67 Å", 0.04], [15.7, -0.4, -0.2, "12 Cu at 2.53–2.56 Å", 0.01, "between the dislocations"], [-3.3, -0.8, -2.9, "12 Cu at 2.46–3.06 Å", -0.21]]}, "structures_in_PBEsol": {"about": "Of the main states. Atoms are given in Å from the guest, with z along the line, and at the core y normal to {111}. The crystal's nearest neighbours are 2.52 Å apart. A Löwdin charge depends on its basis, and suits only a comparison of the two places.", "clean_core": {"atoms_unlike_the_crystal's_by_common_neighbour_analysis_in_2.52_ang_of_line": {"hcp": 6, "other": 5}}, "at_the_core": {"ang_from_the_core's_middle": 3.5, "side": "away from the extra half-plane (stretched)", "clean_site's_Voronoi_volume_percent_over_the_crystal's": 5.9, "nearest_atoms": "13 Cu at 2.49–2.91 Å", "ang_off_its_site": 0.03, "host_atoms_that_moved_over_0.3_bonds": 0, "Lowdin_charge_e": -0.56, "moment_added_to_the_cell_muB": 0.0, "atoms": ["Os 0.00 0.00 0.00", "Cu -0.08 -2.16 1.25", "Cu -0.08 -2.15 -1.32", "Cu -0.79 2.10 -1.19", "Cu -0.02 0.01 -2.54", "Cu -0.01 0.01 2.54", "Cu 1.51 2.07 0.11", "Cu -0.78 2.08 1.34", "Cu 2.34 0.03 -1.25", "Cu -2.33 0.11 -1.26", "Cu 2.33 0.03 1.27", "Cu -2.33 0.10 1.27", "Cu 1.95 -2.06 -0.05", "Cu -2.12 -2.00 -0.03", "Cu 1.49 2.04 -2.42", "Cu 1.49 2.04 2.63", "Cu -3.07 2.16 0.07"]}, "in_the_perfect_crystal": {"nearest_atoms": "12 Cu at 2.54–2.55 Å", "ang_off_its_site": 0.0, "host_atoms_that_moved_over_0.3_bonds": 0, "Lowdin_charge_e": -0.59, "moment_added_to_the_cell_muB": 0.0, "atoms": ["Os 0.00 0.00 0.00", "Cu 0.00 0.00 -2.54", "Cu 0.00 0.00 2.54", "Cu -2.21 0.00 -1.27", "Cu 2.21 0.00 1.27", "Cu 1.47 2.08 0.00", "Cu -1.47 -2.08 0.00", "Cu -0.73 2.08 -1.27", "Cu 0.74 -2.08 -1.27", "Cu -0.74 2.08 1.27", "Cu 0.73 -2.08 1.27", "Cu 2.21 0.00 -1.27", "Cu -2.21 0.00 1.27", "Cu -1.46 -2.06 -2.52", "Cu 1.46 2.06 -2.52", "Cu 1.46 2.06 2.52", "Cu -1.46 -2.06 2.53", "Cu -2.92 2.06 0.00", "Cu 2.92 -2.06 0.00"]}}, "run_times": ["PBEsol relaxation of the host alone in the dipole's cell, with a search for lower electronic states, in our DFT code (630 atoms): 127 s on one H100.", "a search of a defect's sites and shapes, with the learned potential PET-MAD, 2 runs (243 to 630 atoms): 94 to 271 s each on 16 vCPUs (AMD EPYC).", "PBEsol relaxation of the defect in the dipole's cell, with a search for lower electronic states, in our DFT code, 4 runs (630 atoms): 131 to 134 s each on one H100.", "PBEsol single point of the host alone in the dipole's cell, on a finer mesh, in our DFT code (630 atoms): 132 s on one H100.", "PBEsol single point of the defect in the dipole's cell, on a finer mesh, in our DFT code, 2 runs (630 atoms): 288 to 293 s each on one H100.", "r²SCAN single point of the defect in the dipole's cell, with a search for lower electronic states, in our DFT code (630 atoms): 222 s on one H100.", "r²SCAN single point of the host alone in the dipole's cell, with a search for lower electronic states, in our DFT code (630 atoms): 168 s on one H200.", "RPBE single point of the defect in the dipole's cell, with a search for lower electronic states, in our DFT code (630 atoms): 132 s on one H100.", "RPBE single point of the host alone in the dipole's cell, with a search for lower electronic states, in our DFT code (630 atoms): 108 s on one H200.", "PBEsol relaxation of the host alone in the perfect supercell, with a search for lower electronic states, in our DFT code (243 atoms): 452 s on 16 vCPUs (AMD EPYC).", "PBEsol relaxation of the defect in the perfect supercell, with a search for lower electronic states, in our DFT code (243 atoms): 24 s on one H100.", "PBEsol single point of the host alone in the perfect supercell, on a finer mesh, in our DFT code (243 atoms): 25 s on one H100.", "PBEsol single point of the defect in the perfect supercell, on a finer mesh, in our DFT code (243 atoms): 26 s on one H100.", "r²SCAN single point of the defect in the perfect supercell, with a search for lower electronic states, in our DFT code (243 atoms): 32 s on one H100.", "r²SCAN single point of the host alone in the perfect supercell, with a search for lower electronic states, in our DFT code (243 atoms): 711 s on 16 vCPUs (AMD EPYC).", "RPBE single point of the defect in the perfect supercell, with a search for lower electronic states, in our DFT code (243 atoms): 21 s on one H100.", "RPBE single point of the host alone in the perfect supercell, with a search for lower electronic states, in our DFT code (243 atoms): 420 s on 16 vCPUs (AMD EPYC)."]}